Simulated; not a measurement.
{"property": "local vibrational modes of a defect", "host": "α-quartz SiO₂", "formula": "SiO2", "defect": "C on a site of O paired with N on a site of O", "symbol": "C_O–N_O", "charge": "0", "space_group_of_the_host": "P3_221", "series": ["Local modes of N on a site of O paired with another defect, in α-quartz SiO₂", "Local modes of C_O–N_O in α-quartz SiO₂, by charge", "Local modes of C_O–N_O(0) across hosts"], "method": "Every value is calculated by DFT, and not measured, in the plane-wave PAW program VASP 6.6.1, and is in the meta-GGA r²SCAN unless it's under another method's name. The cell has 72 sites, on the lattice of r²SCAN in our DFT code, with one mean-value k-point, a cutoff of 500 eV and the PAW files C_GW_new, N_GW_new, O_GW_new and Si. Each run began with a rough one in PBEsol. The form and spin that it starts from were the lowest at this charge in HSE06, in a search of many sites, shapes and spins in our DFT code, on an earlier build, in which this charge is stable for some Fermi levels. That leaves out states whose carrier spreads into the host's bands. Such a search misses a lower form in about 4% of cases. r²SCAN relaxed that start, and moved each light atom (N#2 and C#1) by ±0.02 Å along three axes. The other force constants began as the perfect supercell's in r²SCAN, with guessed springs for new bonds. Those that a local mode needs were then calculated, by further moves along it, until at least 95% of it lay along calculated moves. That analysis is by our own code. To compare methods, the screened hybrid HSE06 and the GGAs PBEsol and RPBE were each set to relax the defect in that cell, and to move it there along the highest of those modes, up to three (only the highest of a degenerate set), allowing for a small change in their shape. All keep that one lattice. Each method's own would change its values. There is no dispersion term, spin–orbit coupling, temperature or zero-point expansion of the lattice.", "lab_check": "For modes of heavier atoms, r²SCAN passed a check against 45 measured lines in semiconductors, with none in an oxide. It found no mode for one. Its harmonic values of the rest were 2.0% off on average and 9% at worst, and its changes between defects in one host were 8% off, with the right sign in 269 of the 270 that were over 3%. HSE06 was about 2% off, and PBEsol and RPBE 3 to 4% too low. Over both H and heavier atoms, 45 isotope shifts were 4.6% off. Most of the measured lines were read in abstracts, reviews and tables, and no mode in a gap of the host's bands was among them.", "known_error": "In 95 defects in oxides, nitrides and other crystals with wide gaps, a cell of about twice this size changed local modes by 0.5% on average and 2.6% at most, but for one that relaxed otherwise. A 2×2×2 k-mesh changed those of about 120 defects by 0.2% on average and 3% at most. Harder PAW files at 950 eV changed 115 defects' modes by 0.5% on average and 7% at most. Moving every atom changed three defects' by at most 0.2%. A mode near a band's edge can count as local in one cell and not in another, and one can be missed if it's weakly localised, above all in a gap, or if it lies mostly on a displaced neighbour. Under 1,000 cm⁻¹ HSE06's values, which come from its forces, are now and then rough. ", "definitions": "A local mode here lies outside the perfect crystal's phonon bands (over 1% above their top, or in a gap and 2.5% clear of them), and has at least 30% of its kinetic energy on the light atoms and their neighbours. The defect's other atoms may have modes of their own, which are given apart, and only where they were calculated and lie over 2% above the bands. The point group is that of the atoms within about 3 Å of the defect, to 0.05 Å. Modes that it makes degenerate are given as one, at their mean, since the cell's shape and its k-points can split them, and can lower the point group too. Wavenumbers are harmonic unless they're called anharmonic, and are for each element's commonest isotope. Whether a mode shows in infrared absorption or Raman scattering isn't calculated. A light atom's force constants and own wavenumbers are with every other atom held, along its three principal axes, and aren't lines of a spectrum. Its quartiles are those of the wavenumbers among which its kinetic energy along that axis is shared once all atoms move. Inside the host's bands these are rough, since they rest mostly on the perfect crystal's force constants, and are no sharp lines. A small v is a vacancy.", "structure_in_r²SCAN": {"shape": "One C lies between the sites, with 1 N at 1.47 Å and 2 Si at 1.86 to 1.88 Å. One N lies 0.63 Å from a 2-fold site of O, with 1 C at 1.47 Å and 2 Si at 1.75 to 1.78 Å. A 2-fold site of O is empty, 1.34 Å from the C and 2.79 Å from the N. Those two atoms are 1.47 Å apart.", "point_group": "C1", "atoms_Å": {"C#1": "0.000 0.000 0.000", "N#2": "-1.197 -0.465 0.721", "Si#3": "-0.591 -1.240 2.167", "Si#4": "-2.897 -0.711 0.255", "Si#5": "-0.124 1.140 -1.464", "Si#6": "1.506 -1.041 0.444", "O#7": "0.825 -1.881 1.681", "O#8": "2.902 -0.440 1.059"}, "largest_force_left_eV/Å": 0.009}, "electrons_in_r²SCAN": {"net_spin_μB": 1, "moments_in_the_atoms'_spheres_μB": {"C#1": 0.39, "N#2": 0.13}, "least_gap_within_one_spin_at_the_k_point_eV": 3.93, "energies_of_other_net_spins_above_it_unrelaxed_eV": {"3 μB": 6.01}}, "top_of_the_host's_phonon_bands_in_r²SCAN": "1226 cm⁻¹, from the force constants of a perfect cell of 144 sites. Those lack the long-range field of the longest longitudinal optical waves, which may lie higher, or in a gap. Without that field a gap among the optical bands can also close, and a mode in it then isn't listed.", "local_modes": [{"r²SCAN_wavenumber_cm⁻¹": 975, "degeneracy": 1, "lies": "in the gap between the host's phonon bands, from 861 to 1062 cm⁻¹", "shares_of_its_kinetic_energy": {"O#7": 0.44, "Si#3": 0.13, "N#2": 0.12, "C#1": 0.1, "Si#6": 0.07}, "moves_for_a_longest_of_1": {"C#1": "-0.40 0.30 -0.24", "N#2": "0.43 -0.12 0.32", "Si#3": "0.28 -0.07 -0.29", "Si#4": "-0.06 0.01 -0.10", "Si#5": "0.12 -0.02 0.02", "Si#6": "0.25 0.04 -0.14", "O#7": "-0.82 -0.01 0.57", "O#8": "-0.12 0.02 -0.10"}, "changes_of_bonds_with_those_moves": {"C#1–N#2": -0.27, "N#2–Si#3": -0.58, "N#2–Si#4": 0.57, "C#1–Si#5": -0.43, "C#1–Si#6": 0.68}, "isotopes_in_r²SCAN": [{"change": "¹⁵N in place of ¹⁴N at N#2", "wavenumber_cm⁻¹": 972, "shift_cm⁻¹": -2.8}, {"change": "¹³C in place of ¹²C at C#1", "wavenumber_cm⁻¹": 973, "shift_cm⁻¹": -2.4}, {"change": "¹⁸O in place of ¹⁶O at O#7", "wavenumber_cm⁻¹": 962, "shift_cm⁻¹": -12.8}], "by_method_cm⁻¹": {"r²SCAN": 975, "HSE06": 986, "PBEsol": 950, "RPBE": 943}, "methods'_range_as_%_of_their_mean": 4.4}, {"r²SCAN_wavenumber_cm⁻¹": 954, "degeneracy": 1, "lies": "in the gap between the host's phonon bands, from 861 to 1062 cm⁻¹", "motion": "It's shared by C#1 and N#2.", "shares_of_its_kinetic_energy": {"C#1": 0.31, "N#2": 0.21, "O#7": 0.14, "O#8": 0.08, "Si#3": 0.07, "Si#6": 0.05, "Si#5": 0.03}, "moves_for_a_longest_of_1": {"C#1": "-0.59 0.57 -0.57", "N#2": "0.62 -0.15 0.41", "Si#3": "-0.31 0.08 0.00", "Si#4": "-0.11 0.02 -0.05", "Si#5": "0.15 -0.08 0.11", "Si#6": "-0.08 -0.21 0.14", "O#7": "0.49 -0.03 -0.33", "O#8": "0.35 -0.02 0.27"}, "changes_of_bonds_with_those_moves": {"C#1–N#2": -0.27, "N#2–Si#3": -0.77, "N#2–Si#4": 0.8, "C#1–Si#5": -0.98, "C#1–Si#6": 1.0}, "direction_of_C#1's_move": "55° from the c axis", "isotopes_in_r²SCAN": [{"change": "¹⁵N in place of ¹⁴N at N#2", "wavenumber_cm⁻¹": 947, "shift_cm⁻¹": -7.1}, {"change": "¹³C in place of ¹²C at C#1", "wavenumber_cm⁻¹": 942, "shift_cm⁻¹": -12.0}], "by_method_cm⁻¹": {"r²SCAN": 954, "HSE06": 965, "PBEsol": 933, "RPBE": 924}, "methods'_range_as_%_of_their_mean": 4.3}], "light_atoms_in_r²SCAN": [{"atom": "N#2", "neighbours_Å": {"C#1": 1.472, "Si#3": 1.749, "Si#4": 1.78}, "principal_axes": [{"axis": "0.97 0.01 0.26", "force_constant_eV/Å²": 38.6, "own_wavenumber_cm⁻¹": 865, "quartiles_cm⁻¹": [690, 950, 970]}, {"axis": "-0.22 -0.49 0.84", "force_constant_eV/Å²": 33.4, "own_wavenumber_cm⁻¹": 805, "quartiles_cm⁻¹": [560, 880, 950]}, {"axis": "0.14 -0.87 -0.47", "force_constant_eV/Å²": 8.44, "own_wavenumber_cm⁻¹": 405, "quartiles_cm⁻¹": [290, 440, 470]}]}, {"atom": "C#1", "neighbours_Å": {"N#2": 1.472, "Si#5": 1.86, "Si#6": 1.883}, "principal_axes": [{"axis": "-0.08 -0.63 0.77", "force_constant_eV/Å²": 37.2, "own_wavenumber_cm⁻¹": 918, "quartiles_cm⁻¹": [810, 950, 1070]}, {"axis": "0.98 -0.19 -0.06", "force_constant_eV/Å²": 29.2, "own_wavenumber_cm⁻¹": 813, "quartiles_cm⁻¹": [580, 880, 970]}, {"axis": "0.18 0.75 0.63", "force_constant_eV/Å²": 7.94, "own_wavenumber_cm⁻¹": 424, "quartiles_cm⁻¹": [340, 430, 470]}]}], "bonds_by_method_Å": {"C#1–N#2": {"r²SCAN": 1.472, "HSE06": 1.457, "PBEsol": 1.451, "RPBE": 1.467}}, "host_crystal": {"primitive_cell_Å": ["4.9192 0.0000 0.0000", "-2.4596 4.2602 0.0000", "0.0000 0.0000 5.4160"], "supercell_matrices": {"72 sites": [[-1, -2, -1], [1, 2, -1], [2, 0, -1]]}}, "run_times": ["r²SCAN relaxation, force constants and local modes, in VASP, in the small cell (72 atoms): 4,568 s on 16 vCPUs (AMD EPYC).", "HSE06 relaxation and displacements, in VASP, in the small cell (72 atoms): 5,279 s on 32 vCPUs (AMD EPYC).", "PBEsol relaxation and displacements, in VASP, in the small cell (72 atoms): 959 s on 16 vCPUs (AMD EPYC).", "RPBE relaxation and displacements, in VASP, in the small cell (72 atoms): 1,174 s on 16 vCPUs (AMD EPYC).", "r²SCAN single point at another spin, in VASP, in the small cell (72 atoms): 152 s on 16 vCPUs (AMD EPYC)."]}